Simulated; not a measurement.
{"property": "nucleation of a metal on a surface: a small cluster, flat against heaped", "metal": "Mo", "atoms": 4, "substrate": "bare MgO(100)", "series": ["Mo clusters on bare MgO(100), by the number of atoms", "Clusters of 4 atoms on bare MgO(100), by the metal", "Clusters of 4 Mo atoms, by the substrate"], "slab": "The slab was cut from the bulk crystal, with 3 planes, of which the lowest is held. Its back is bare and relaxed. Its cell has 96 atoms.", "method": "Plane-wave PAW DFT, with a dipole correction, a 2×2 k-mesh shifted off Γ and 0.03 eV of Gaussian smearing, from which the energies are extrapolated to none. r²SCAN+rVV10 (cutoff 570 eV) chose the structures. PBEsol (510 eV) and rev-vdW-DF2 (510 eV) relaxed those again wherever they give a value, with no wider search. All are on r²SCAN+rVV10's lattice. HSE06+D3(BJ) (510 eV) gives single points on r²SCAN+rVV10's structures. In the DFT code each final energy had a search for lower electronic states with collinear spins, which doesn't try every magnetic order. There is no spin–orbit, zero-point or thermal term, and no vibrations were calculated. The free atom is in each method's lowest state, which needn't be the real atom's.", "search": "The learned potentials PET-MAD-S v1.6.0 and PET-OMat-S v1.0.0 (with D3) and a third one relaxed 450 random, grown and altered starts, and any that split or came within 4.3 Å of its periodic image was dropped. r²SCAN+rVV10 at 450 eV on a 1×1 k-mesh shifted off Γ began to relax 20 of their low structures, and went on with 6, of which 3 had the full settings. A potential also chose some of the relaxations' steps, but every structure here ends on DFT's own forces (at most 0.06 eV/Å, or 0.08 in the other relaxed methods).", "definitions": "A cluster is heaped if an atom sits on top of others, or stands over 1.2 Å above one and clearly further from the slab, so an upright one counts. Any other is called flat, and can be tilted, puckered or even three-dimensional. Either may be a saddle. One under which a bond of the slab has parted counts apart, as reacted. Reactions, alloying and defects weren't searched for. But for their difference, the energies are of the lower of flat and heaped, and a positive binding is a gain.", "known_errors": "This method missed our own marks against measurements. In r²SCAN+rVV10, dimers' binding on metals had a median error of 47% (0.09 eV; always guessing the measured median gives 34%), too strong in 6 of 14, with the right sign in 10 of 11 changes over 0.1 eV. Lone atoms' binding, nearly all on metals, had a median error of 26% (0.53 eV; always guessing the measured median gives 15%), too strong in 21 of 26, with the right sign in 48 of 62 changes over 0.1 eV. Whether the flat cluster of six is the lower gave the observed wetting in 50 of 59 pairs, and wrongly said 'wets' in 9 and 'does not wet' in 0, while guessing that metals alone are wetted gets 50. No nitride, silica or passivated face was among these. A search of twice the effort from another seed, on 25 random pairs of this sort, ended over 0.1 eV lower for 8 of 129 structures and as much higher for 1 (by at most 1.2 eV, or 11% of that one's binding against free atoms). It found 6 forms that the first hadn't, and missed 3. With a denser mesh (and a metal one layer thicker) or a wider sheet, the binding per atom of 12 clusters of four against free atoms moved by at most 0.09 eV (2%). Heaped less flat moved by at most 0.11 eV (10% of its mean size), but for one case whose new search missed the lowest heap, by 2.0 eV.", "doubts": ["Some of these results are doubtful; see the notes after them."], "energies_eV": {"heaped less flat, for the whole cluster (positive if flat is lower)": {"r²SCAN+rVV10": 0.89, "PBEsol": 0.79, "rev-vdW-DF2": 0.59, "HSE06+D3(BJ)": 1.42}, "binding per atom, against lone adatoms": {"r²SCAN+rVV10": 2.18, "PBEsol": 3.34, "rev-vdW-DF2": 3.07, "HSE06+D3(BJ)": 2.02}, "binding of the last atom, against a lone adatom": {"r²SCAN+rVV10": 3.75, "PBEsol": 4.94, "rev-vdW-DF2": 4.52}, "energy per atom over the bulk metal": {"r²SCAN+rVV10": 3.17, "PBEsol": 3.19, "rev-vdW-DF2": 3.09}, "binding per atom, against free atoms": {"r²SCAN+rVV10": 2.82, "PBEsol": 3.93, "rev-vdW-DF2": 3.67, "HSE06+D3(BJ)": 2.87}, "binding against two clusters, of 2 and 2 atoms": {"r²SCAN+rVV10": 2.99, "PBEsol": 3.72, "rev-vdW-DF2": 3.2, "HSE06+D3(BJ)": 2.64}}, "agreement_on_the_sign": {"heaped less flat, for the whole cluster (positive if flat is lower)": "all 4 methods agree", "binding per atom, against lone adatoms": "all 4 methods agree"}, "changes_of_form": ["Of the heaped structures that r²SCAN+rVV10 followed, 6 became flat. So the one that is given may be barely stable, or a saddle."], "structures_in_r²SCAN+rVV10": {"surface_cell_ang": [[11.87, 0.0], [0.0, 11.87]], "flat": {"shape": "planar", "raised_atoms": 0, "distances_between_neighbours_ang": [2.27, 2.27, 2.27, 2.27, 2.78], "each_atom's_nearest_in_the_slab_ang": ["O 2.29", "O 2.29", "O 2.21", "O 2.21"], "heights_over_the_clean_slab's_highest_atom_but_H_ang": [2.22, 2.22, 2.2, 2.2], "largest_move_of_a_slab_atom_but_H_ang": 0.11, "bader_charge_e": -0.22, "atoms'_Hirshfeld_moments_muB": [1.3, 1.3, -0.5, -0.5], "moment_of_the_cell_muB": 2.0, "highest_filled_and_lowest_empty_level_on_the_mesh_from_the_vacuum_eV": [-3.91, -3.22], "binding_within_the_cluster_lifted_off_and_frozen_eV": 7.4, "binding_of_that_frozen_cluster_to_the_slab_eV": 3.88, "distance_to_its_periodic_image_ang": 9.6, "atoms_from_its_middle_ang": ["Mo 0.98 0.98 0.01", "Mo -0.98 -0.98 0.01", "Mo 1.27 -1.27 -0.01", "Mo -1.27 1.27 -0.01"], "nearest_slab_atoms_ang": ["O 1.55 -1.55 -2.19", "O -1.55 1.55 -2.19", "O 1.50 1.50 -2.16", "O -1.50 -1.50 -2.16", "Mg 0.00 0.00 -2.35", "Mg -0.01 3.05 -2.18", "Mg 3.05 -0.01 -2.18", "Mg 0.01 -3.05 -2.18", "Mg -3.05 0.01 -2.18", "Mg -3.02 3.02 -2.27", "Mg 3.02 -3.02 -2.27"]}, "heaped": {"shape": "three-dimensional", "raised_atoms": 2, "distances_between_neighbours_ang": [2.06, 2.14, 2.64, 2.64, 2.64, 2.65], "each_atom's_nearest_in_the_slab_ang": ["O 2.15", "Mg 4.45", "O 2.15", "Mg 4.34"], "heights_over_the_clean_slab's_highest_atom_but_H_ang": [2.19, 4.42, 2.19, 4.34], "largest_move_of_a_slab_atom_but_H_ang": 0.14, "bader_charge_e": -0.12, "atoms'_Hirshfeld_moments_muB": [0.5, -0.1, 0.5, 0.9], "moment_of_the_cell_muB": 2.0, "highest_filled_and_lowest_empty_level_on_the_mesh_from_the_vacuum_eV": [-3.35, -2.76], "binding_within_the_cluster_lifted_off_and_frozen_eV": 7.47, "binding_of_that_frozen_cluster_to_the_slab_eV": 2.93, "distance_to_its_periodic_image_ang": 9.7, "atoms_from_its_middle_ang": ["Mo -1.07 -0.04 -1.09", "Mo -0.01 -0.99 1.13", "Mo 1.07 -0.04 -1.09", "Mo 0.01 1.07 1.05"], "nearest_slab_atoms_ang": ["O -1.57 -0.03 -3.19", "O 1.57 -0.03 -3.19", "Mg 0.00 -1.64 -3.27", "Mg 0.00 1.58 -3.26", "Mg -3.03 -1.56 -3.31", "Mg 3.03 -1.56 -3.31", "Mg 3.02 1.50 -3.30", "Mg -3.02 1.50 -3.30"]}}, "states_in_HSE06+D3(BJ)": {"flat": {"moment_of_the_cell_muB": 2.0, "highest_filled_and_lowest_empty_level_on_the_mesh_from_the_vacuum_eV": [-3.83, -2.99]}, "heaped": {"moment_of_the_cell_muB": 0.0, "highest_filled_and_lowest_empty_level_on_the_mesh_from_the_vacuum_eV": [-3.55, -2.47]}, "clean slab": {"band_edges_from_the_vacuum_on_a_2x2_mesh_through_Gamma_eV": [-6.11, -1.22]}, "D3's_part_of_heaped_less_flat_which_can_jump_with_coordination_eV": 1.08}, "lone_adatom": {"binding_against_the_free_atom_eV": {"r²SCAN+rVV10": 0.64, "PBEsol": 0.59, "rev-vdW-DF2": 0.6, "HSE06+D3(BJ)": 0.84}, "in_r²SCAN+rVV10": {"each_atom's_nearest_in_the_slab_ang": ["O 2.46"], "heights_over_the_clean_slab's_highest_atom_but_H_ang": [2.51], "largest_move_of_a_slab_atom_but_H_ang": 0.05, "bader_charge_e": -0.03, "atoms'_Hirshfeld_moments_muB": [5.5], "moment_of_the_cell_muB": 6.0, "highest_filled_and_lowest_empty_level_on_the_mesh_from_the_vacuum_eV": [-3.63, -2.05]}}, "free_atom's_unpaired_electrons": {"r²SCAN+rVV10": 6.0, "PBEsol": 6.0, "rev-vdW-DF2": 6.0, "HSE06+D3(BJ)": 6.0}, "bulk_metal_cohesive_energy_eV": {"r²SCAN+rVV10": 5.99, "PBEsol": 7.12, "rev-vdW-DF2": 6.76}, "clean_slab_in_r²SCAN+rVV10": {"band_edges_from_the_vacuum_on_a_2x2_mesh_through_Gamma_eV": [-5.46, -1.36]}, "other_runs": "Those of the lone adatom, the clean slab and the other references are in this pair's record of two atoms, and each smaller cluster's in its own.", "notes_on_the_results": {"doubts": ["The program questioned the state or energy of the flat cluster in HSE06+D3(BJ) (dispersion_reference_change)."]}, "run_times": ["relaxations with a learned potential, and not DFT, 5 runs (100 atoms): 1 to 31 s each on one shared H100.", "search for a cluster's structures on the learned potential PET-MAD-S v1.6.0 (100 atoms): 490 s on 8 vCPUs (Intel Xeon).", "search for a cluster's structures on the learned potential PET-OMat-S v1.0.0 (100 atoms): 500 s on 8 vCPUs (AMD EPYC).", "r²SCAN+rVV10 points of a first look at a cluster, in the DFT code, 10 runs (100 atoms): 241 to 847 s each on 8 vCPUs (AMD EPYC).", "r²SCAN+rVV10 points of a first look at a cluster (first steps chosen on PET-OMat-S v1.0.0, corrected to them), in the DFT code, 5 runs (100 atoms): 256 to 449 s each on 8 vCPUs (AMD EPYC).", "r²SCAN+rVV10 points of a first look at a cluster (first steps chosen on PET-MAD-S v1.6.0, corrected to them), in the DFT code, 5 runs (100 atoms): 319 to 659 s each on 8 vCPUs (AMD EPYC).", "r²SCAN+rVV10 points that relax a cluster (first steps chosen on PET-MAD-S v1.6.0, corrected to them), in the DFT code, 2 runs (100 atoms): 245 to 387 s each on 8 vCPUs (AMD EPYC).", "r²SCAN+rVV10 points that relax a cluster, in the DFT code, 4 runs (100 atoms): 151 to 1,123 s each on 8 vCPUs (AMD EPYC).", "r²SCAN+rVV10 points that relax a cluster, with the search for lower states (first steps chosen on PET-MAD-S v1.6.0, corrected to them), in the DFT code, 2 runs (100 atoms): 1,192 to 1,701 s each on 16 vCPUs (AMD EPYC, Intel Xeon).", "r²SCAN+rVV10 points that relax a cluster, with the search for lower states, in the DFT code, 2 runs (100 atoms): 767 to 3,676 s each on 16 vCPUs (AMD EPYC).", "PBEsol points that relax a cluster, with the search for lower states (first steps chosen on PET-MAD-S v1.6.0, corrected to them), in the DFT code, 2 runs (100 atoms): 477 to 607 s each on 16 vCPUs (AMD EPYC).", "rev-vdW-DF2 points that relax a cluster, with the search for lower states (first steps chosen on PET-MAD-S v1.6.0, corrected to them), in the DFT code, 2 runs (100 atoms): 441 to 582 s each on 16 vCPUs (AMD EPYC).", "HSE06+D3(BJ) single point of a cluster on its slab, with the search for lower states, in the DFT code, 2 runs (100 atoms): 120 to 128 s each on one H200.", "r²SCAN+rVV10 single points of a cluster lifted off its slab, with the search for lower states, in the DFT code, 2 runs (4 atoms): 205 to 718 s each on 8 vCPUs (AMD EPYC)."]}